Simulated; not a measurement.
{"reaction": "MoOCl4 + HF → Mo(OH)Cl4F", "what": "Addition in the gas: the H–F bond of HF adds across Mo=O, with F going to Mo.", "about": "One reaction of two uncharged molecules in the gas. The first is a precursor for atomic layer or chemical vapour deposition, a fragment of one or the product of its earlier exchanges, and the other a co-reactant, etchant, by-product or radical that it may meet. Such reactions run where doses overlap, and are only analogues of those on a surface. The reaction was listed by rule, so the same pair may react faster in another way, and its molecules may never have been made. Each is taken as a monomer, though some, such as BH3 and many of Al's, dimerise. Formulas show which atoms are joined, and no multiple bonds.", "method": {"program": "PySCF 2.15.1, in Gaussian basis sets with density fitting. Elements beyond Kr have scalar-relativistic core potentials, and lighter ones no relativity.", "search": "The learned potential OrbMol-v2 searched each molecule's shapes, conformers and spins. It sought the path from random guesses with the bonds half made, and by drawing the free molecules together, and followed each saddle down on both sides. Isomers of one complex are taken to interconvert freely.", "structures": "The lowest few forms of each molecule and the lowest path's saddles were relaxed in ωB97X-D3(BJ), in def2-TZVP with def2-SVP on C and H. So were that path's intermediates, and the reactants' complex and the deepest one where the potential binds them by over 34 kJ/mol, in one whole spin. That functional also gave the harmonic vibrations (by finite differences), the dipoles, the Mayer bond orders and the Hirshfeld charges, whose free atoms are spherical, spin-restricted Hartree–Fock ones.", "energies": "Single points on those structures in def2-TZVPD, with no counterpoise correction. ωB97M-V is the main method, and each molecule has the spin that is lowest in it. Open shells are unrestricted, and so is a singlet saddle, pair's complex or molecule with a partly filled d shell, where ωB97X-D3(BJ) finds that lower. Those states were tested for stability only in that functional, from which the others start. The d⁰ molecules of Cr, Ru and Os were tested too, unless a doubt says otherwise, but are taken as open shells only where all four functionals prefer that by 8 kJ/mol or more, since exact exchange favours it. Other singlet molecules are restricted and untested. r²SCAN has no exact exchange, and usually puts barriers too low. Spin–orbit coupling is left out, but for the levels of free O, OH and halogen atoms, which are from separate first-order PBE0 runs in our DFT code.", "CCSD(T)": "On restricted Hartree–Fock orbitals with a frozen core, in def2-TZVPP, plus MP2's change on going to def2-QZVPP. It isn't extrapolated to a complete basis. Transition metals' outer s and p shells, and the d shells of Ga to Br and In to I, are correlated in these valence bases with no counterpoise correction, which overbinds their saddles and complexes (by up to 26 kJ/mol, or 39%, in a few tests in MP2).", "thermal_terms": "Ideal gases at 1 bar, of rigid rotors with unscaled harmonic vibrations, each in one conformer. The entropy of modes under about 100 cm⁻¹ is damped by Grimme's formula. All the methods share these terms.", "rates": "Transition-state theory from the free reactants over each saddle, with Eckart's tunnelling. That is in series with their meeting, as hard spheres 5 Å across, and with the products' parting, by detailed balance with such a meeting (or for a single product, with its falling apart at kT/h). They're forward rates, in the limit of high pressure, with any complex in a steady state. An error of 10 kJ/mol changes one eightfold at 300 °C. The shared entropies' error can be tenfold too, and isn't in the spread."}, "known_errors": ["Against measurements on small molecules, ωB97M-V missed three of our five marks. Its reaction enthalpies are off by 7 kJ/mol on average (8%) in 27 cases with no transition metal, which passed, and by 20 (24%) in 14 with one, which missed. Its 16 rates of abstraction are off threefold on average, which passed. Its 12 other rates are off twentyfold, and their changes between like cases by 106%, which missed. The worst are its only two of transition metals: Ti(NMe2)4 with NH3 is ten million times too slow, for no known reason, and Fe(CO)4 with H2, which changes spin, 20,000 times too fast. Its 20 activation energies are off by 7 kJ/mol (42%), which missed. In that order CCSD(T), which lacks that Ti case, is off by 6%, 16%, elevenfold, eightfold and 21%. Four more cases have no calculated rate. Nearly all the rates are of silanes and germanes, and none is of Mo, W, Ru, Rh or Ir, nor of an exchange between centres, a silylation, an addition to an oxo or a transfer of O.", "In 47 random cases with a rate, most of them small, a separate search from other random starts gave one over ten times higher in 1 (2%), by 300,000 times, and over ten times lower in 2.", "DFT refines only the potential's lowest saddle for a stage, unless that fails. "], "molecules": {"MoOCl4": {"spin": "singlet", "charges_e": ["Mo +0.82"], "dipole_D": 0.01, "symmetry_number": 4}, "HF": {"spin": "singlet", "reacting_bonds": ["H–F 0.93 Å, order 0.97"], "dipole_D": 1.9, "symmetry_number": 1}, "Mo(OH)Cl4F": {"spin": "singlet", "reacting_bonds": ["Mo–F 1.83 Å, order 0.98", "H–O 0.97 Å, order 0.92"], "charges_e": ["Mo +0.85"], "dipole_D": 2.82, "symmetry_number": 1}}, "the_parted_bond_in_the_product": "H–F 4.23 Å, order 0.00", "reaction_enthalpy_at_298_K_kJ_mol": {"ωB97M-V": 65.5, "PW6B95-D3(BJ)": 54.2, "PBE0-D3(BJ)": 54.3, "r²SCAN-D4": 26.8, "CCSD(T)": 87.4, "range": "60.6 kJ/mol, 105% of their mean size", "signs": "agree"}, "of_which_zero_point_kJ_mol": 7.8, "reaction_entropy_at_298_K_J_mol_K": -129.0, "ωB97M-V_reaction_free_energy_at_1_bar_kJ_mol": {"100 °C": 113.9, "200 °C": 127.2, "300 °C": 140.4, "400 °C": 153.5}, "paths": [{"whole_spin": "singlet", "tries": 192, "path": "The lowest found. A lower one may exist.", "stages": [{"saddle_between": "the reactants' complex and the product, by descents in DFT", "imaginary_mode_cm-1": "980i", "enthalpy_over_the_free_reactants_at_298_K_kJ_mol": {"ωB97M-V": 110.8, "PW6B95-D3(BJ)": 100.9, "PBE0-D3(BJ)": 98.5, "r²SCAN-D4": 74.2, "CCSD(T)": 120.5, "range": "46.3 kJ/mol, 46% of their mean size", "signs": "agree"}, "of_which_zero_point_kJ_mol": 1.1, "entropy_at_298_K_J_mol_K": -142.3, "parting": ["H–F 1.29 Å, order 0.32"], "forming": ["Mo–F 2.12 Å, order 0.52", "H–O 1.12 Å, order 0.60"], "charge_on_the_first_reactants_atoms_e": 0.08, "structure_Å": "Mo 0.00 0.00 0.00; Cl 1.55 0.79 -1.44; Cl -1.09 1.96 -0.35; Cl -1.56 -1.07 -1.16; Cl 1.24 -1.90 0.06; O -0.49 -0.12 1.68; F 1.36 0.96 1.30; H 0.41 0.46 2.01"}]}], "rates": {"°C": [100, 200, 300, 400], "log10_rate_constant_cm3_per_molecule_and_s": {"ωB97M-V": [-29.1, -25.8, -23.5, -22.0], "PW6B95-D3(BJ)": [-27.7, -24.7, -22.6, -21.2], "PBE0-D3(BJ)": [-27.4, -24.4, -22.4, -21.0], "r²SCAN-D4": [-24.0, -21.7, -20.2, -19.1], "CCSD(T)": [-30.4, -26.8, -24.4, -22.7], "range": [6.4, 5.1, 4.2, 3.6]}, "ωB97M-V_log10_chance_per_collision": [-19.8, -16.5, -14.4, -12.8], "ωB97M-V_limited_at_300_°C_by": "a saddle", "ωB97M-V_tunnelling_factor_at_the_highest_saddle": [1.9, 1.5, 1.3, 1.2]}, "doubts": ["A single product has to lose its energy in collisions, so at a reactor's low pressure the rate can be far lower, or the product may fall apart in another way."], "run_times": ["search over shapes, conformers and spins, with the learned potential OrbMol-v2, 3 runs (2 to 8 atoms): 12 to 31 s each on 4 vCPUs (AMD EPYC, Intel Xeon).", "ωB97X-D3(BJ) relaxations and vibrations, and single points in four functionals, in PySCF, 2 runs (6 to 8 atoms): 326 to 1,037 s each on 8 vCPUs (AMD EPYC).", "ωB97X-D3(BJ) relaxations and vibrations, and single points in four functionals, in PySCF (2 atoms): 10 s on 4 vCPUs (AMD EPYC).", "search for a reaction's path, with the learned potential OrbMol-v2, 2 runs (8 atoms): 162 to 203 s each on 16 vCPUs (AMD EPYC).", "ωB97X-D3(BJ) saddle search and vibrations, and single points in four functionals, in PySCF (8 atoms): 1,235 s on 8 vCPUs (AMD EPYC).", "CCSD(T) in a triple-zeta basis, and MP2 in that and a quadruple-zeta one, in PySCF, 2 runs (8 atoms): 1,095 to 2,744 s each on 16 vCPUs (AMD EPYC).", "CCSD(T) in a triple-zeta basis, and MP2 in that and a quadruple-zeta one, in PySCF (6 atoms): 504 s on 8 vCPUs (AMD EPYC).", "CCSD(T) in a triple-zeta basis, and MP2 in that and a quadruple-zeta one, in PySCF (2 atoms): 4 s on 4 vCPUs (AMD EPYC)."]}